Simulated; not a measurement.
{"material": "amorphous Si₇₆Al₂₄ oxynitride with 32% N", "family": "silicate, aluminate and oxynitride glasses", "design": {"Al": 24, "Mg": 0, "Sr": 0, "La": 0, "Y": 0, "Sc": 0, "Ta": 0, "Ti": 0, "nitrogen": 32}, "nominal_atomic_percent": {"Si": 29.0, "Al": 9.16, "O": 42.05, "N": 19.79}, "method": "One small cell of this glass, which a learned potential quenched from the melt. r²SCAN in the DFT code relaxed the atoms without spin, in a cell whose volume the potential had set, and HSE06 was run on the result. A gap lies between a cell's highest filled and lowest empty levels at Γ, so tail and defect states count. The formation energy is from the elements' crystals and O₂ and N₂ molecules, with no correction. The quench is many orders of magnitude faster than any real melt's, and the glass has no hydrogen or pores, so a deposited film may be denser or lighter. This composition may crystallise, unmix or lose nitrogen when it is really melted.", "check_against_measurements": "None of these values has been checked against measurements.", "atoms_in_the_cell": {"Al": 7, "N": 15, "O": 32, "Si": 22}, "shows_crystalline_order": false, "formation_energy_ev_per_atom": -2.294, "r2scan_gap_ev": 3.861, "hse06_gap_ev": 4.832, "relaxation": {"converged": true, "steps": 6, "energy_change_ev": -0.088, "largest_force_left_ev_per_angstrom": 0.034}, "structure_from_the_learned_potential": {"cubic_cell_side_angstrom": 9.843, "positions_angstrom": {"Al": [[3.655, 7.13, 4.059], [3.0, 2.381, 5.389], [9.103, 5.198, 6.234], [0.034, 0.543, 3.016], [6.368, 1.488, 6.521], [1.619, 5.103, 4.287], [3.935, 9.401, 6.89]], "N": [[6.812, 8.68, 2.473], [8.454, 4.694, 7.995], [9.826, 6.986, 5.965], [2.02, 6.162, 7.866], [4.464, 1.313, 6.552], [2.237, 8.795, 6.721], [7.09, 0.543, 7.94], [9.461, 9.592, 6.738], [1.465, 0.837, 8.761], [4.498, 3.671, 1.885], [1.235, 3.604, 8.683], [6.107, 2.995, 7.909], [6.269, 8.237, 0.136], [3.37, 3.718, 6.733], [6.411, 1.451, 0.747]], "O": [[2.463, 3.555, 3.909], [2.491, 6.463, 5.213], [8.275, 6.523, 1.564], [3.689, 2.408, 9.098], [7.571, 8.479, 5.123], [3.467, 1.553, 3.562], [4.489, 0.031, 1.738], [0.433, 5.429, 3.065], [0.033, 9.085, 4.094], [3.451, 5.894, 0.312], [9.337, 4.215, 0.839], [3.055, 8.698, 3.618], [8.643, 2.318, 9.169], [4.957, 8.224, 7.542], [5.979, 5.914, 8.386], [8.352, 4.265, 4.946], [2.058, 8.279, 9.683], [3.308, 5.864, 2.916], [0.854, 6.29, 0.604], [5.695, 6.128, 1.756], [6.651, 4.044, 0.276], [2.136, 2.452, 1.288], [7.612, 7.804, 7.737], [9.227, 2.05, 3.477], [6.999, 3.26, 2.843], [5.347, 7.246, 4.409], [7.164, 1.932, 5.107], [0.729, 0.125, 1.52], [0.969, 4.533, 6.01], [1.635, 1.482, 5.977], [5.329, 9.8, 4.334], [9.238, 9.048, 9.356]], "Si": [[4.058, 0.036, 3.295], [2.092, 2.3, 9.449], [2.122, 6.649, 9.531], [7.988, 2.913, 4.125], [3.119, 2.861, 2.523], [6.13, 3.07, 1.503], [1.977, 4.48, 7.364], [6.811, 4.53, 8.53], [9.19, 8.485, 5.416], [9.405, 3.774, 9.111], [6.334, 8.485, 4.113], [9.644, 5.608, 1.61], [8.357, 9.238, 7.983], [4.245, 5.407, 1.664], [6.141, 7.561, 8.387], [7.1, 1.818, 9.032], [4.366, 2.692, 7.645], [6.022, 9.627, 1.193], [1.209, 0.33, 7.034], [1.636, 7.19, 6.498], [0.907, 9.454, 0.012], [6.84, 7.255, 1.471]]}}, "structure_relaxed_by_dft": {"cubic_cell_side_angstrom": 9.843, "positions_angstrom": {"Al": [[3.667, 7.136, 4.058], [2.978, 2.394, 5.413], [9.106, 5.199, 6.234], [9.826, 0.525, 3.007], [6.371, 1.467, 6.514], [1.608, 5.128, 4.266], [3.934, 9.397, 6.918]], "N": [[6.829, 8.675, 2.468], [8.454, 4.71, 8.004], [9.829, 6.976, 5.95], [2.003, 6.16, 7.861], [4.456, 1.309, 6.576], [2.233, 8.805, 6.704], [7.095, 0.521, 7.936], [9.459, 9.584, 6.742], [1.464, 0.83, 8.767], [4.497, 3.687, 1.876], [1.23, 3.597, 8.671], [6.113, 2.989, 7.927], [6.249, 8.232, 0.134], [3.376, 3.71, 6.743], [6.417, 1.465, 0.736]], "O": [[2.451, 3.565, 3.9], [2.492, 6.468, 5.205], [8.26, 6.496, 1.526], [3.685, 2.407, 9.1], [7.573, 8.46, 5.136], [3.48, 1.562, 3.563], [4.508, 0.034, 1.744], [0.405, 5.43, 3.062], [0.032, 9.071, 4.087], [3.454, 5.904, 0.304], [9.325, 4.178, 0.852], [3.08, 8.723, 3.654], [8.633, 2.317, 9.142], [4.982, 8.216, 7.514], [5.971, 5.915, 8.389], [8.352, 4.274, 4.941], [2.045, 8.266, 9.68], [3.281, 5.879, 2.905], [0.852, 6.249, 0.587], [5.668, 6.165, 1.778], [6.663, 4.081, 0.294], [2.132, 2.473, 1.284], [7.642, 7.776, 7.756], [9.217, 2.045, 3.475], [6.99, 3.25, 2.85], [5.36, 7.248, 4.399], [7.176, 1.943, 5.124], [0.741, 0.126, 1.534], [0.976, 4.515, 6.003], [1.62, 1.501, 5.998], [5.371, 9.813, 4.317], [9.237, 9.057, 9.375]], "Si": [[4.084, 0.044, 3.301], [2.089, 2.3, 9.444], [2.114, 6.642, 9.527], [7.991, 2.916, 4.132], [3.125, 2.867, 2.523], [6.141, 3.085, 1.5], [1.976, 4.483, 7.361], [6.818, 4.539, 8.54], [9.193, 8.481, 5.415], [9.396, 3.772, 9.112], [6.349, 8.488, 4.11], [9.629, 5.59, 1.592], [8.369, 9.222, 7.995], [4.235, 5.429, 1.665], [6.157, 7.56, 8.381], [7.098, 1.799, 9.013], [4.375, 2.692, 7.661], [6.036, 9.628, 1.184], [1.199, 0.336, 7.031], [1.633, 7.194, 6.495], [0.91, 9.448, 0.025], [6.842, 7.258, 1.468]]}}, "run_times": ["a learned potential's quench at 7 K/ps in LAMMPS, 4 melts to a run, 4 runs (401 atoms): 4,653 to 4,740 s each on 4 vCPUs (AMD EPYC).", "a learned potential's quench of 6 small cells in LAMMPS (81 atoms): 264 s on 4 vCPUs (AMD EPYC).", "r²SCAN relaxation, 6 runs (76 to 81 atoms): 21 to 48 s each on 16 vCPUs (AMD EPYC, Intel Xeon).", "r²SCAN single point, 6 runs (76 to 81 atoms): 9 to 17 s each on 16 vCPUs (AMD EPYC, Intel Xeon).", "HSE06 single point, 6 runs (76 to 81 atoms): 11 to 28 s each on 16 vCPUs (AMD EPYC, Intel Xeon)."]}